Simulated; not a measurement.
{"formula": "YZn3As3", "space_group": "Pnma", "property": "effective masses", "method": {"name": "r²SCAN without spin–orbit coupling or phonons, as the bare bands' conductivity masses, averaged over each edge's carriers at 300 K", "program": "The DFT code and BoltzTraP2 26.3.1", "known_error": "In our tests against HSE06 with spin–orbit coupling, r²SCAN's mean masses were 8% off for the electrons of 12 semiconductors and 13% off for the holes of nine, which were mostly too light."}, "notes": ["A carrier's mass is the harmonic mean over directions.", "The distance to the next band is the least at one k-point, among the states within 0.1 eV of the edge.", "Coordinates of k are in the reciprocal axes of the conventional cell."], "caution": "The crystal's structure or ground state is in some doubt; see the notes after the results.", "structure": {"cell": {"a": 12.507, "b": 3.996, "c": 11.36}, "sites": [["Y", "4c", 0.1621, 0.25, 0.0598], ["Zn", "4c", 0.0557, 0.25, 0.7659], ["Zn", "4c", 0.2253, 0.25, 0.3413], ["Zn", "4c", 0.4332, 0.25, 0.9588], ["As", "4c", 0.1426, 0.25, 0.5653], ["As", "4c", 0.3566, 0.25, 0.7532], ["As", "4c", 0.4154, 0.25, 0.3917]], "relaxed_in": "r²SCAN", "starting_structure": "a guess, made by putting other elements into another crystal's structure, and relaxing or resizing it with learned potentials"}, "values": {"electron_mass_mₑ": 0.3, "electron_masses_by_direction_mₑ": {"along c": 0.22, "along b": 0.28, "along a": 0.52}, "electron_density_of_states_mass_mₑ": 0.49, "effective_density_of_conduction_states_at_300_K_per_cm3": 8.7e+18, "conduction_bottom_at": "near k = (0.42, 0, 0)", "distance_to_the_next_conduction_band_eV": 0.0, "hole_mass_mₑ": 0.44, "hole_masses_by_direction_mₑ": {"along b": 0.27, "along c": 0.44, "along a": 1.2}, "hole_density_of_states_mass_mₑ": 0.57, "effective_density_of_valence_states_at_300_K_per_cm3": 1.1e+19, "valence_top_at": "Γ", "distance_to_the_next_valence_band_eV": 0.01}, "ground_state": {"method": "r²SCAN", "program": "dft", "energy_above_hull_meV_per_atom": 56, "magnetic_order": "none"}, "notes_on_the_results": {"notes": ["The remaining notes are on the crystal's structure and ground state.", "The crystal lies 56 meV per atom above another structure of this formula, one built by analogy with a form of NdZn₃As₃, in space group Ama2.", "In r²SCAN, a gap as narrow as this crystal's is often half the real one, or less."]}, "run_times": {"this_property": ["r²SCAN single point with band energies, 6 runs (28 atoms, 40 k-points): from 15 s (bands at 28 k-points) to 2.1 min (bands at 248 k-points) on 16 vCPUs (Intel Xeon), summing to 8.8 min.", "r²SCAN single point with band energies (28 atoms, 40 k-points, bands at 2 k-points): 19 s on 4 vCPUs (Intel Xeon).", "BoltzTraP2, band interpolation and Boltzmann transport (28 atoms, 6 bands, 593 irreducible k-points): 9 s on 4 vCPUs (AMD EPYC).", "Together these used 2.4 vCPU-hours."]}}